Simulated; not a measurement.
{"material": "P4/nmm ZrSiSe(001) on Pm-3m CsBr(110)", "family": "metals on semiconductors and insulators", "design": {"substrate": "CsBr", "film": "ZrSiSe", "fit": 1}, "method": "One abrupt interface between two stoichiometric slabs in vacuum, at 0 K, with the film strained to the substrate. Indices are on the axes of each space group's standard setting. Each crystal was relaxed beforehand in r²SCAN+rVV10 in VASP. The learned potential PET-MAD ranked its faces and endings, and with D3 chose the arrangement, and but for magnetic metals and some other magnets set the film's thinning and inner displacements and each slab's far face, which DFT holds as they are. r²SCAN+rVV10 in our DFT code (PAW, 480 eV, dipole correction) relaxed up to 6 Å on each side of the interface, and the same atoms of each slab alone, for up to three pairs of endings. The values are those of the pair with the highest work of separation less the cost of its two cuts, which is the potential's less what the bare slabs gain in DFT. Band edges are those of the unstrained bulk crystals in HSE06, plus any spin–orbit shift from r²SCAN in VASP, lined up by the atoms' potentials in each slab's middle, and followed to the interface along any field there.", "check_against_measurements": {"summary": "The barriers were compared with published measurements on 249 pairs, whatever face was measured and with a pair's two barriers related by its measured gap, and were 0.45 eV off for electrons and 0.53 for holes (root mean square), with the largest misses on wide gaps. Their differences between two substrates under one metal beat predicting none, though for electrons only narrowly without the gaps of over 5 eV, but those between two metals on one substrate didn't: they were 0.44 eV off against 0.38, though 70% of those measured at 0.2 eV or more had the right sign. The works were compared with those of 62 pairs, mostly from liquid drops on ceramics or glass and then raised by 28% (the median by which the solid metals' calculated surface energies exceed their liquids' measured surface tensions), and were 0.76 J/m² too high on average, most of all on nitrides, SiC and diamond, and their differences were worse than predicting none (1.04 against 0.54 J/m²). The dipole is unchecked. Where two metals' barriers were calculated to differ by 0.65 eV or more, the measured difference was typically a third of that, so a ranking of metals is the calculation's, and may not hold in real contacts. The 25 electron barriers that were calculated at 0.6 eV or less, with 1.5 eV or more for holes, were 0.5 eV too low on average. About a fifth of the library was added after this comparison: most of its magnets, ordered alloys and semimetals, every crystal of over 24 atoms, and those with Pr, Nd or a noble gas. Eleven electron barriers with those metals, seven of them Cr's, were then 0.77 eV off, or 0.43 without Cr on BN, which was 2.2 eV too low. Three more were stopped unfinished.", "properties": {"electron barrier": {"bar": "missed, with an error in a change of substrate of 0.63 eV, against a bar of 0.40 and 1.31 for predicting no change", "least_change_taken_as_resolved": "0.65 eV"}, "hole barrier": {"bar": "missed, with an error in a change of substrate of 0.80 eV, against a bar of 0.40 and 1.71 for predicting no change", "least_change_taken_as_resolved": "0.8 eV"}}, "failed": {"a barrier's change between two metals on one substrate": "an error of 0.44 eV, against a bar of 0.40 and 0.38 for predicting no change", "work of separation": "an error in a change of 1.04 J/m², against a bar of 0.45 and 0.54 for predicting no change"}}, "known_limit": "Against measurements of liquid metals on crystals with a gap, this method's works of separation did worse than predicting no change. They are those of ideal, clean faces, and can be many times the measured ones, above all on diamond, SiC and nitrides.", "warnings": ["Nothing tests how far the two crystals would react in time, or whether this interface could be grown. Other faces, endings or oxygen contents can give very different values."], "caution": "Some of these results are doubtful; see the notes after them.", "substrate": {"formula": "CsBr", "space_group": "Pm-3m", "lattice_lengths_A": [4.271, 4.271, 4.271], "face": "(110)", "cells_in_the_ending": 1, "outer_planes_before_relaxing": "CsBr, CsBr at 3.0 Å", "on_the_relaxed_bare_face": "each element's outermost atom lies at a depth of 0.0 Å for Br and 0.0 Å for Cs", "hse06_gap_eV": 5.57, "r2scan_rvv10_gap_without_spin_orbit_coupling_eV": 5.26, "spin_orbit_coupling_included": true, "bare_ionisation_energy_eV": 6.08, "bare_electron_affinity_eV": 0.52}, "film": {"formula": "ZrSiSe", "space_group": "P4/nmm", "lattice_lengths_A": [3.61, 3.61, 8.538], "face": "(001)", "cells_in_the_ending": 1, "outer_planes_before_relaxing": "Se, Zr at 1.0 Å", "on_the_relaxed_bare_face": "each element's outermost atom lies at a depth of 0.0 Å for Se, 1.1 Å for Zr and 3.3 Å for Si", "note": "The lattice lengths are the unstrained crystal's, and the bare levels the strained film's.", "bare_work_function_eV": 4.88}, "fit": "6 cells of ZrSiSe(001) on 3 of CsBr(110), with [100] along [1-11], in 77.4 Å² and 108 atoms; the film is strained by +2.5% and −3.4% in the plane and +0.6% along its normal", "values": {"electron_barrier_eV": 3.99, "hole_barrier_eV": 1.57, "work_of_separation_J_per_m2": 0.28, "shortest_distance_across_A": 3.81, "interface_dipole_eV": 0.37}, "standard_errors": {}, "definitions": {"electron_barrier_eV": "The substrate's conduction edge less the Fermi level.", "hole_barrier_eV": "The Fermi level less the substrate's valence edge.", "work_of_separation_J_per_m2": "The energy to part the interface into two relaxed slabs, with the film still strained.", "shortest_distance_across_A": "The shortest distance between an atom of the substrate and one of the film.", "interface_dipole_eV": "How far joining raises the film's levels against the substrate's, from where a common vacuum level puts them."}, "search": ["the learned potential PET-MAD, with D3's dispersion, relaxed 32 placings, and has a work of separation of 0.32 J/m² for this one", "CsBr ends, before relaxing and in one cell of its face, in CsBr, CsBr at 3.0 Å", "ZrSiSe ends, before relaxing and in one cell of its face, in Se, Zr at 1.0 Å"], "other_endings": [], "bonding": "shortest distance across 3.81 Å (Se–Cs, the film's atom first); contacts within 1.17 times their covalent radii and 0.7 Å of both atoms' shortest: Se–Cs 10.3 per nm² at 3.81–4.17 Å, Zr–Cs 1.3 per nm² at 4.37 Å", "structure": {"cell_A": [[4.271, 6.04, 0.0], [-8.542, 6.04, 0.0], [0.0, 0.0, 48.0]], "symbols": "Cs Br Cs Br Cs Br Cs Br Cs Br Cs Br Cs Br Cs Br Cs Br Cs Br Cs Br Cs Br Cs Br Cs Br Cs Br Cs Br Cs Br Cs Br Se Zr Si Si Zr Se Se Zr Si Si Zr Se Se Zr Si Si Zr Se Se Zr Si Si Zr Se Se Zr Si Si Zr Se Se Zr Si Si Zr Se Se Zr Si Si Zr Se Se Zr Si Si Zr Se Se Zr Si Si Zr Se Se Zr Si Si Zr Se Se Zr Si Si Zr Se Se Zr Si Si Zr Se", "substrate_atoms": 36, "positions_from_the_learned_potential_A": [[-4.27, 9.06, 7.24], [-6.41, 6.04, 7.22], [-4.26, 6.05, 10.25], [-2.14, 9.06, 10.24], [-4.27, 9.06, 13.28], [-2.14, 6.04, 13.28], [-4.27, 6.04, 16.3], [-2.14, 9.06, 16.3], [-4.28, 9.06, 19.35], [-2.16, 6.04, 19.32], [-4.35, 6.0, 22.36], [-2.21, 9.0, 22.25], [0.0, 3.02, 7.24], [2.13, 6.04, 7.22], [-8.53, 6.05, 10.25], [2.13, 3.02, 10.24], [0.0, 3.02, 13.28], [-6.41, 6.04, 13.28], [0.0, 0.0, 16.3], [-6.41, 9.06, 16.3], [-0.02, 3.05, 19.39], [-6.42, 6.05, 19.29], [0.01, 0.04, 22.32], [2.14, 3.09, 22.23], [0.0, 9.06, 7.24], [-2.14, 6.04, 7.22], [0.01, 6.05, 10.25], [-2.14, 3.02, 10.24], [0.0, 9.06, 13.28], [2.14, 6.04, 13.28], [0.0, 6.04, 16.3], [-2.14, 3.02, 16.3], [-0.01, 9.05, 19.4], [2.12, 6.07, 19.31], [-0.01, 6.06, 22.47], [-2.15, 3.05, 22.36], [0.78, 1.14, 40.78], [-3.14, 10.71, 39.64], [3.98, 5.67, 37.48], [-6.34, 6.18, 37.5], [0.78, 1.14, 35.34], [-3.14, 10.71, 34.29], [0.78, 1.14, 32.1], [-3.14, 10.71, 31.06], [3.98, 5.67, 28.89], [-6.34, 6.18, 28.92], [0.78, 1.15, 26.77], [-3.13, 10.72, 25.64], [-4.92, 5.17, 40.78], [-0.29, 8.69, 39.64], [-1.71, 9.7, 37.48], [-3.49, 4.16, 37.5], [-4.92, 5.17, 35.34], [-0.29, 8.7, 34.29], [-4.92, 5.17, 32.1], [-0.29, 8.69, 31.06], [-1.71, 9.7, 28.89], [-3.49, 4.16, 28.92], [-4.92, 5.17, 26.77], [-0.29, 8.69, 25.63], [-2.07, 3.16, 40.78], [2.56, 6.68, 39.64], [1.14, 7.69, 37.48], [-0.64, 2.15, 37.5], [-2.07, 3.16, 35.34], [2.56, 6.68, 34.29], [-2.07, 3.16, 32.1], [2.56, 6.68, 31.06], [1.14, 7.69, 28.9], [-0.65, 2.15, 28.92], [-2.07, 3.16, 26.75], [2.55, 6.67, 25.63], [2.91, 4.16, 40.78], [-5.27, 7.69, 39.64], [1.85, 2.65, 37.48], [-4.2, 9.2, 37.5], [2.91, 4.16, 35.34], [-5.27, 7.69, 34.29], [2.91, 4.16, 32.1], [-5.27, 7.69, 31.06], [1.85, 2.66, 28.9], [-4.2, 9.2, 28.92], [2.91, 4.16, 26.76], [-5.28, 7.68, 25.64], [-2.78, 8.19, 40.78], [-2.42, 5.67, 39.64], [-3.85, 6.68, 37.48], [-1.36, 7.18, 37.5], [-2.78, 8.19, 35.34], [-2.42, 5.68, 34.29], [-2.78, 8.19, 32.1], [-2.42, 5.67, 31.06], [-3.85, 6.68, 28.89], [-1.36, 7.19, 28.92], [-2.78, 8.2, 26.76], [-2.42, 5.68, 25.63], [0.07, 6.18, 40.78], [0.42, 3.66, 39.64], [-1.0, 4.67, 37.48], [1.49, 5.17, 37.5], [0.07, 6.18, 35.34], [0.42, 3.66, 34.29], [0.07, 6.18, 32.1], [0.42, 3.66, 31.06], [-1.0, 4.67, 28.89], [1.49, 5.17, 28.92], [0.07, 6.18, 26.78], [0.42, 3.67, 25.63]], "relaxed_positions_A": [[-4.27, 9.06, 7.24], [-6.41, 6.04, 7.22], [-4.26, 6.05, 10.25], [-2.14, 9.06, 10.24], [-4.27, 9.06, 13.28], [-2.14, 6.04, 13.28], [-4.27, 6.04, 16.3], [-2.14, 9.06, 16.3], [-4.28, 9.06, 19.31], [-2.14, 6.03, 19.34], [-4.32, 6.02, 22.27], [-2.2, 9.0, 22.3], [0.0, 3.02, 7.24], [2.13, 6.04, 7.22], [-8.53, 6.05, 10.25], [2.13, 3.02, 10.24], [0.0, 3.02, 13.28], [-6.41, 6.04, 13.28], [0.0, 0.0, 16.3], [-6.41, 9.06, 16.3], [-0.01, 3.05, 19.34], [-6.41, 6.04, 19.3], [0.01, 0.03, 22.24], [2.15, 3.08, 22.26], [0.0, 9.06, 7.24], [-2.14, 6.04, 7.22], [0.01, 6.05, 10.25], [-2.14, 3.02, 10.24], [0.0, 9.06, 13.28], [2.14, 6.04, 13.28], [0.0, 6.04, 16.3], [-2.14, 3.02, 16.3], [-0.01, 9.05, 19.35], [2.12, 6.07, 19.33], [-0.0, 6.06, 22.38], [-2.13, 3.05, 22.47], [0.78, 1.14, 40.77], [-3.14, 10.71, 39.63], [3.98, 5.67, 37.47], [-6.34, 6.18, 37.5], [0.78, 1.14, 35.33], [-3.14, 10.71, 34.29], [0.78, 1.14, 32.1], [-3.14, 10.71, 31.05], [3.98, 5.68, 28.88], [-6.34, 6.18, 28.9], [0.78, 1.15, 26.74], [-3.14, 10.72, 25.61], [-4.92, 5.17, 40.77], [-0.29, 8.69, 39.63], [-1.71, 9.7, 37.47], [-3.49, 4.16, 37.5], [-4.92, 5.17, 35.33], [-0.29, 8.7, 34.29], [-4.92, 5.17, 32.1], [-0.29, 8.69, 31.05], [-1.71, 9.7, 28.88], [-3.49, 4.16, 28.9], [-4.92, 5.17, 26.74], [-0.29, 8.69, 25.6], [-2.07, 3.16, 40.77], [2.56, 6.68, 39.63], [1.13, 7.69, 37.47], [-0.65, 2.15, 37.5], [-2.07, 3.16, 35.33], [2.56, 6.68, 34.29], [-2.07, 3.16, 32.1], [2.56, 6.68, 31.05], [1.13, 7.69, 28.88], [-0.65, 2.15, 28.9], [-2.07, 3.16, 26.71], [2.55, 6.66, 25.6], [2.91, 4.16, 40.77], [-5.27, 7.69, 39.63], [1.85, 2.65, 37.47], [-4.2, 9.2, 37.5], [2.91, 4.16, 35.33], [-5.27, 7.69, 34.29], [2.91, 4.16, 32.1], [-5.27, 7.69, 31.05], [1.84, 2.65, 28.88], [-4.2, 9.2, 28.9], [2.91, 4.16, 26.73], [-5.27, 7.67, 25.61], [-2.78, 8.19, 40.77], [-2.42, 5.67, 39.63], [-3.85, 6.68, 37.47], [-1.36, 7.18, 37.5], [-2.78, 8.19, 35.33], [-2.43, 5.68, 34.29], [-2.78, 8.19, 32.1], [-2.42, 5.67, 31.05], [-3.85, 6.68, 28.88], [-1.36, 7.19, 28.9], [-2.78, 8.2, 26.72], [-2.42, 5.69, 25.59], [0.07, 6.18, 40.77], [0.42, 3.66, 39.63], [-1.0, 4.67, 37.47], [1.49, 5.17, 37.5], [0.07, 6.18, 35.33], [0.42, 3.66, 34.29], [0.07, 6.18, 32.1], [0.42, 3.66, 31.05], [-1.0, 4.67, 28.88], [1.49, 5.17, 28.9], [0.07, 6.18, 26.75], [0.42, 3.67, 25.6]], "largest_force_eV_per_A": 0.023}, "notes_on_the_results": {"warnings": ["ZrSiSe has few states at its Fermi level, which its faces, strain or doping can therefore move, and it's calculated without spin–orbit coupling."]}, "run_times": ["structure search with the learned potential PET-MAD and D3 (108 atoms): 115 s on 16 vCPUs (AMD EPYC).", "r²SCAN+rVV10 potentials and edges of a bulk crystal in our DFT code (2 atoms): 4 s on 16 vCPUs (Intel Xeon).", "HSE06 band edges of a bulk crystal in our DFT code (2 atoms): 6 s on 16 vCPUs (AMD EPYC).", "r²SCAN+rVV10 relaxation of a slab in our DFT code, 3 runs (36 to 108 atoms): 29 to 364 s each on 16 vCPUs (Intel Xeon).", "r²SCAN+rVV10 single point of a slab in our DFT code (108 atoms): 543 s on 60 vCPUs (Intel Xeon).", "r²SCAN+rVV10 single point of a slab in our DFT code, 2 runs (36 to 72 atoms): 344 to 400 s each on 16 vCPUs (Intel Xeon)."]}